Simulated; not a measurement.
{"series": "Adsorption of the hydrogen halides on diamond(100)-(2×1), with one H on each dimer atom", "what_changes": "the halogen", "about": "These values are gathered from the members' own records, and the series may have further members that aren't given here. A pair of members is compared in the methods that have both. The methods disagree on it if two put it in opposite orders, each by more than any stated margin, and it's otherwise too close to tell if one is within that margin. Signs are counted likewise. A percentage is null where the mean size is within the margin. Agreement between methods doesn't show that they're right.", "quantities": [{"quantity": "adsorption energy, in eV", "methods_and_checks": ["Plane-wave PAW DFT, with one adsorbate in a periodic slab's cell. A learned potential proposed the poses, r²SCAN+rVV10 relaxed the best, and the other functionals took its lowest structure, which they relaxed again on metals and left as it was elsewhere, so another form may be lower in them. Each value is for the lowest structure found in which the adsorbate stays whole, counted from the clean slab and the free adsorbate, and is negative for binding. A member that reacted in every start, or in effect in its lowest structure, is missing. Reactions weren't searched for and no barrier was calculated, so a member with no remark on a lower product may be only metastable too. Members can also differ in their cell, as each one's coverage shows, and unlike surfaces in their slab's thickness and in how fully they're ended."], "members": [{"member": "HF", "note": "1.0 per nm²; no bond to the surface; its class is unchecked against measurements", "r²SCAN+rVV10": -0.14, "rev-vdW-DF2": -0.09, "RPBE-D3": -0.12, "HSE06-D3": -0.11, "ωB97M-V": -0.11}, {"member": "HCl", "note": "1.0 per nm²; no bond to the surface; its class is unchecked against measurements", "r²SCAN+rVV10": -0.17, "rev-vdW-DF2": -0.14, "RPBE-D3": -0.18, "HSE06-D3": -0.17, "ωB97M-V": -0.17}, {"member": "HBr", "note": "1.0 per nm²; no bond to the surface; its class is unchecked against measurements", "r²SCAN+rVV10": -0.18, "rev-vdW-DF2": -0.14, "RPBE-D3": -0.19, "HSE06-D3": -0.19, "ωB97M-V": -0.18}], "agreement": {"margin": 0.05, "all methods": {"on_each_member's_sign": {"agree": 3, "disagree": 0}, "on_each_pair's_order": {"agree": 0, "disagree": 0, "too_close_to_tell": 3}}, "rev-vdW-DF2 against r²SCAN+rVV10": {"on_each_member's_sign": {"agree": 3, "disagree": 0}, "on_each_pair's_order": {"agree": 0, "disagree": 0, "too_close_to_tell": 3}, "mean_difference": 0.04, "mean_absolute_difference_as_percent_of_the_mean_size": 24.5, "mean_absolute_difference_in_changes_between_members_as_percent_of_their_mean_size": null}, "RPBE-D3 against r²SCAN+rVV10": {"on_each_member's_sign": {"agree": 3, "disagree": 0}, "on_each_pair's_order": {"agree": 0, "disagree": 0, "too_close_to_tell": 3}, "mean_difference": 0.0, "mean_absolute_difference_as_percent_of_the_mean_size": 8.2, "mean_absolute_difference_in_changes_between_members_as_percent_of_their_mean_size": null}, "HSE06-D3 against r²SCAN+rVV10": {"on_each_member's_sign": {"agree": 3, "disagree": 0}, "on_each_pair's_order": {"agree": 0, "disagree": 0, "too_close_to_tell": 3}, "mean_difference": 0.00667, "mean_absolute_difference_as_percent_of_the_mean_size": 8.2, "mean_absolute_difference_in_changes_between_members_as_percent_of_their_mean_size": null}, "ωB97M-V against r²SCAN+rVV10": {"on_each_member's_sign": {"agree": 3, "disagree": 0}, "on_each_pair's_order": {"agree": 0, "disagree": 0, "too_close_to_tell": 3}, "mean_difference": 0.01, "mean_absolute_difference_as_percent_of_the_mean_size": 6.1, "mean_absolute_difference_in_changes_between_members_as_percent_of_their_mean_size": null}}}]}